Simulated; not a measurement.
{"formula": "Cs3Ga4Al5", "space_group": "I-4m2", "property": "band gap", "method": {"name": "HSE06, without phonons or spin–orbit coupling, but for the values that name the coupling", "program": "dft", "known_error": "In our tests on 27 semiconductors to which it gave under 1 eV, HSE06 missed the measured gap by 0.2 eV on average."}, "notes": ["HSE06's band edges were sought on its k-mesh, at points where the ground state's bands lie at or near their edges, and where its own levels pointed to a narrower gap. So a place that symmetry doesn't fix is usually taken from those bands, and is only rough.", "Coordinates of k are in the reciprocal axes of the conventional cell."], "structure": {"cell": {"a": 6.469, "c": 15.398}, "sites": [["Cs", "2a", 0, 0, 0], ["Cs", "4f", 0, 0.5, 0.1259], ["Ga", "8i", 0.3097, 0, 0.3887], ["Al", "2b", 0, 0, 0.5], ["Al", "8i", 0.2137, 0, 0.2229]], "relaxed_in": "r²SCAN", "starting_structure": "a guess, made by putting other elements into another crystal's structure, and relaxing or resizing it with learned potentials"}, "values": {"band_gap_eV": 0.31, "gap_type": "indirect", "valence_top_at": "near k = (0.38, 0.38, 0)", "conduction_bottom_at": "zone-boundary point k = (0, 0, 1)", "least_direct_gap_eV": 0.67, "least_direct_gap_at": "near k = (0.43, 0.43, 0.34)", "band_gap_with_spin_orbit_eV": 0.31}, "ground_state": {"method": "r²SCAN", "program": "dft", "energy_above_hull_meV_per_atom": 0, "band_gap_eV": 0.12, "magnetic_order": "none"}, "notes_on_the_results": {"notes": ["Spin–orbit coupling doesn't change the gap in r²SCAN on this structure, and so is taken not to change HSE06's."]}, "run_times": {"this_property": ["HSE06 single point with band energies, 3 runs (12 atoms, 75 k-points): from 18 s (bands at 10 k-points) to 62 s (bands at 9 k-points) on 16 vCPUs, summing to 99 s.", "r²SCAN+SOC single point with band energies (12 atoms, 75 k-points, with a search for the band edges over many further k-points): 16 s on 16 vCPUs (AMD EPYC).", "Together these used 31 vCPU-minutes.", "Of these, the runs added for a study of the band edges with spin–orbit coupling (methods run: r²SCAN+SOC) used 4.3 vCPU-minutes.", "A calculation may also rest on runs that weren't added for it."]}}